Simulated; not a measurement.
{"series": "Wet etching of Si(NH₂)₃–NH₂ by HF", "what_changes": "the number of explicit waters", "about": "These values are gathered from the members' own records, and the series may have further members that aren't given here. A pair of members is compared in the methods that have both. The methods disagree on it if two put it in opposite orders, each by more than any stated margin, and it's otherwise too close to tell if one is within that margin. Signs are counted likewise. A percentage is null where the mean size is within the margin. Agreement between methods doesn't show that they're right.", "quantities": [{"quantity": "the free-energy barrier at 25 °C, in kJ/mol, as the largest rise from the separate reactants, their complex or an intermediate", "methods_and_checks": ["Each cluster is a free molecule, whose name gives the bond that breaks after a dash, or as atoms 1 and 2 of its SMILES, and one step's rate isn't a film's etch rate. The functionals' values are def2-TZVPD single points by PySCF 2.15.1, in SMD water unless another continuum is named, on B3LYP-D4's structures, which a learned potential proposed, and with B3LYP-D4's vibrations. Any CCSD(T) is Psi4 1.11's DLPNO, with MP2's correction to the basis limit and ωB97M-V's solvation. The separate reactants are the cluster alone, and the etchant with its waters, each at 1 mol/L but for water, which is pure. Every method's barrier is along the path whose top is the lowest found by ωB97M-V, though it may start from a minimum beside that path, and every method's highest free energy is on that same path, which needn't be the lowest by the other methods. These calculations missed their check against measurements. ωB97M-V's barriers are 13 kJ/mol (17%) off on average for molecules in water, and order 49 of 53 clearly different pairs rightly, but its differences are about as far off as the measured ones are large. Against films' etch rates it's 27 kJ/mol (30%) off for Si, Ge and their compounds, and 44 (54%) too low for metals' oxides. It orders only 24 of 35 clear pairs of films rightly, and wrongly makes nitride faster than silica in dilute HF, and Ge slower than Si in H₂O₂."], "members": [{"member": "no further water molecules", "note": "Associative.", "ωB97M-V": 32.2, "PBE0-D3(BJ)": 43.5, "r²SCAN-D4": 39.5, "LC-ωPBE-D3(BJ)": 37.1, "CCSD(T)": 35.5, "ωB97M-V in C-PCM": 35.0}, {"member": "1 further water molecule", "note": "Associative.", "ωB97M-V": 15.5, "PBE0-D3(BJ)": 23.1, "r²SCAN-D4": 18.4, "LC-ωPBE-D3(BJ)": 21.5, "CCSD(T)": 20.8, "ωB97M-V in C-PCM": 22.2}, {"member": "2 further water molecules", "note": "Associative.", "ωB97M-V": 14.3, "PBE0-D3(BJ)": 18.8, "r²SCAN-D4": 17.7, "LC-ωPBE-D3(BJ)": 20.6, "CCSD(T)": 16.7, "ωB97M-V in C-PCM": 18.3}, {"member": "3 further water molecules", "note": "Associative.", "ωB97M-V": 16.5, "PBE0-D3(BJ)": 21.1, "r²SCAN-D4": 20.8, "LC-ωPBE-D3(BJ)": 23.4, "CCSD(T)": 17.4, "ωB97M-V in C-PCM": 19.0}, {"member": "4 further water molecules", "note": "Associative.", "ωB97M-V": 18.0, "PBE0-D3(BJ)": 25.9, "r²SCAN-D4": 23.2, "LC-ωPBE-D3(BJ)": 23.6, "CCSD(T)": 18.5, "ωB97M-V in C-PCM": 23.1}, {"member": "6 further water molecules", "note": "Associative.", "ωB97M-V": 25.0, "PBE0-D3(BJ)": 28.2, "r²SCAN-D4": 25.9, "LC-ωPBE-D3(BJ)": 26.7, "ωB97M-V in C-PCM": 33.2}], "agreement": {"margin": 4.0, "all methods": {"on_each_member's_sign": {"agree": 6, "disagree": 0}, "on_each_pair's_order": {"agree": 6, "disagree": 0, "too_close_to_tell": 9}}, "PBE0-D3(BJ) against ωB97M-V": {"on_each_member's_sign": {"agree": 6, "disagree": 0}, "on_each_pair's_order": {"agree": 8, "disagree": 0, "too_close_to_tell": 7}, "mean_difference": 6.52, "mean_absolute_difference_as_percent_of_the_mean_size": 32.2, "mean_absolute_difference_in_changes_between_members_as_percent_of_their_mean_size": 44.9}, "r²SCAN-D4 against ωB97M-V": {"on_each_member's_sign": {"agree": 6, "disagree": 0}, "on_each_pair's_order": {"agree": 8, "disagree": 0, "too_close_to_tell": 7}, "mean_difference": 4.0, "mean_absolute_difference_as_percent_of_the_mean_size": 19.8, "mean_absolute_difference_in_changes_between_members_as_percent_of_their_mean_size": 33.3}, "LC-ωPBE-D3(BJ) against ωB97M-V": {"on_each_member's_sign": {"agree": 6, "disagree": 0}, "on_each_pair's_order": {"agree": 7, "disagree": 0, "too_close_to_tell": 8}, "mean_difference": 5.23, "mean_absolute_difference_as_percent_of_the_mean_size": 25.8, "mean_absolute_difference_in_changes_between_members_as_percent_of_their_mean_size": 25.6}, "ωB97M-V in C-PCM against ωB97M-V": {"on_each_member's_sign": {"agree": 6, "disagree": 0}, "on_each_pair's_order": {"agree": 8, "disagree": 0, "too_close_to_tell": 7}, "mean_difference": 4.88, "mean_absolute_difference_as_percent_of_the_mean_size": 24.1, "mean_absolute_difference_in_changes_between_members_as_percent_of_their_mean_size": 34.6}, "CCSD(T) against ωB97M-V": {"on_each_member's_sign": {"agree": 5, "disagree": 0}, "on_each_pair's_order": {"agree": 4, "disagree": 0, "too_close_to_tell": 6}, "mean_difference": 2.48, "mean_absolute_difference_as_percent_of_the_mean_size": 12.8, "mean_absolute_difference_in_changes_between_members_as_percent_of_their_mean_size": 31.3}}}, {"quantity": "the path's highest free energy above the separate reactants at 25 °C, in kJ/mol", "methods_and_checks": ["Each cluster is a free molecule, whose name gives the bond that breaks after a dash, or as atoms 1 and 2 of its SMILES, and one step's rate isn't a film's etch rate. The functionals' values are def2-TZVPD single points by PySCF 2.15.1, in SMD water unless another continuum is named, on B3LYP-D4's structures, which a learned potential proposed, and with B3LYP-D4's vibrations. Any CCSD(T) is Psi4 1.11's DLPNO, with MP2's correction to the basis limit and ωB97M-V's solvation. The separate reactants are the cluster alone, and the etchant with its waters, each at 1 mol/L but for water, which is pure. Every method's barrier is along the path whose top is the lowest found by ωB97M-V, though it may start from a minimum beside that path, and every method's highest free energy is on that same path, which needn't be the lowest by the other methods. These calculations missed their check against measurements. ωB97M-V's barriers are 13 kJ/mol (17%) off on average for molecules in water, and order 49 of 53 clearly different pairs rightly, but its differences are about as far off as the measured ones are large. Against films' etch rates it's 27 kJ/mol (30%) off for Si, Ge and their compounds, and 44 (54%) too low for metals' oxides. It orders only 24 of 35 clear pairs of films rightly, and wrongly makes nitride faster than silica in dilute HF, and Ge slower than Si in H₂O₂."], "members": [{"member": "no further water molecules", "ωB97M-V": 12.6, "PBE0-D3(BJ)": 14.5, "r²SCAN-D4": 8.0, "LC-ωPBE-D3(BJ)": 10.9, "CCSD(T)": 22.4, "ωB97M-V in C-PCM": 17.9}, {"member": "1 further water molecule", "ωB97M-V": 13.7, "PBE0-D3(BJ)": 17.2, "r²SCAN-D4": 9.8, "LC-ωPBE-D3(BJ)": 13.8, "CCSD(T)": 20.8, "ωB97M-V in C-PCM": 22.2}, {"member": "2 further water molecules", "ωB97M-V": 3.9, "PBE0-D3(BJ)": 9.1, "r²SCAN-D4": -0.1, "LC-ωPBE-D3(BJ)": 4.3, "CCSD(T)": 10.3, "ωB97M-V in C-PCM": 18.3}, {"member": "3 further water molecules", "ωB97M-V": 5.6, "PBE0-D3(BJ)": 9.3, "r²SCAN-D4": 3.0, "LC-ωPBE-D3(BJ)": 5.8, "CCSD(T)": 11.4, "ωB97M-V in C-PCM": 18.0}, {"member": "4 further water molecules", "ωB97M-V": 12.0, "PBE0-D3(BJ)": 14.4, "r²SCAN-D4": 7.0, "LC-ωPBE-D3(BJ)": 13.6, "CCSD(T)": 18.2, "ωB97M-V in C-PCM": 23.1}, {"member": "6 further water molecules", "ωB97M-V": 12.0, "PBE0-D3(BJ)": 11.4, "r²SCAN-D4": 6.5, "LC-ωPBE-D3(BJ)": 11.8, "ωB97M-V in C-PCM": 31.4}], "agreement": {"margin": 4.0, "all methods": {"on_each_member's_sign": {"agree": 4, "disagree": 0, "too_close_to_tell": 2}, "on_each_pair's_order": {"agree": 2, "disagree": 2, "too_close_to_tell": 11}}, "PBE0-D3(BJ) against ωB97M-V": {"on_each_member's_sign": {"agree": 5, "disagree": 0, "too_close_to_tell": 1}, "on_each_pair's_order": {"agree": 6, "disagree": 0, "too_close_to_tell": 9}, "mean_difference": 2.68, "mean_absolute_difference_as_percent_of_the_mean_size": 28.9, "mean_absolute_difference_in_changes_between_members_as_percent_of_their_mean_size": 50.7}, "r²SCAN-D4 against ωB97M-V": {"on_each_member's_sign": {"agree": 4, "disagree": 0, "too_close_to_tell": 2}, "on_each_pair's_order": {"agree": 6, "disagree": 0, "too_close_to_tell": 9}, "mean_difference": -4.27, "mean_absolute_difference_as_percent_of_the_mean_size": 42.8, "mean_absolute_difference_in_changes_between_members_as_percent_of_their_mean_size": 26.3}, "LC-ωPBE-D3(BJ) against ωB97M-V": {"on_each_member's_sign": {"agree": 5, "disagree": 0, "too_close_to_tell": 1}, "on_each_pair's_order": {"agree": 8, "disagree": 0, "too_close_to_tell": 7}, "mean_difference": 0.0667, "mean_absolute_difference_as_percent_of_the_mean_size": 7.0, "mean_absolute_difference_in_changes_between_members_as_percent_of_their_mean_size": 26.3}, "ωB97M-V in C-PCM against ωB97M-V": {"on_each_member's_sign": {"agree": 5, "disagree": 0, "too_close_to_tell": 1}, "on_each_pair's_order": {"agree": 5, "disagree": 0, "too_close_to_tell": 10}, "mean_difference": 11.8, "mean_absolute_difference_as_percent_of_the_mean_size": 118.9, "mean_absolute_difference_in_changes_between_members_as_percent_of_their_mean_size": 127.9}, "CCSD(T) against ωB97M-V": {"on_each_member's_sign": {"agree": 4, "disagree": 0, "too_close_to_tell": 1}, "on_each_pair's_order": {"agree": 6, "disagree": 0, "too_close_to_tell": 4}, "mean_difference": 7.06, "mean_absolute_difference_as_percent_of_the_mean_size": 73.8, "mean_absolute_difference_in_changes_between_members_as_percent_of_their_mean_size": 33.5}}}]}